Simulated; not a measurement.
{"formula": "AgGeTe3", "space_group": "Cc", "property": "orbital make-up of the electronic states", "method": {"name": "r²SCAN+rVV10, with Löwdin's projections of the states", "program": "our DFT code", "known_error": "In our tests on 61 crystals, our DFT code and VASP agreed within 0.05 eV on a centre and 1 point on a share nine times in ten, but another choice of orbitals often changes a share by 10 to 60% of itself, and typically moves a centre by 0.1 eV, or by 0.3 for an early metal's d and 0.7 for a metal's p."}, "notes": ["Our DFT code projects the states on free atoms' orbitals, made orthogonal by Löwdin's method, and our own script averages over energy, so counts and shares are approximate.", "A shell's centre is the mean energy of the middle 80% of its filled states, over all its element's atoms, and its marks are the means around their 10% and 90% points. Its count includes its share of the bonds, so a formally empty shell has one too.", "Energies are from the valence-band top, and states are counted down to −12 eV, or −17 for Ge 4s, Ge 4p, Te 5s and Te 5p. A shell may have gaps between its marks, so its centre is a mean and needn't be a level. Weight in a distant band can pull a mark far out, and the centre too.", "The shares of the highest filled and the lowest empty state are means over any states that are degenerate with them. Those within 0.3 eV can differ, since a flatter band nearby can outweigh that state.", "The rest of the states lies in shells that aren't named, such as most elements' outer s, or in no orbital, as between the atoms. Most metals' empty p shells aren't projected on, so their neighbours' counts and shares take in part of that weight.", "These states are calculated without spin–orbit coupling, which would split Te 5p.", "The remaining notes are on the crystal's structure and ground state.", "r²SCAN+rVV10 puts Cu's and Ag's filled d levels too high, so such a compound's gap is typically 0.6 to 1.1 eV too narrow, and can close.", "With spin–orbit coupling a gap in r²SCAN+rVV10 is usually too narrow, so it needn't be nearer the real one than the gap without."], "caution": "The crystal's structure or ground state is in some doubt; see the notes after the results.", "values": {"filled_shells": {"Ag 4d": {"electrons_per_atom": 9.9, "centre_eV": -3.84, "lower_mark_eV": -4.5, "upper_mark_eV": -2.4}, "Ge 4s": {"electrons_per_atom": 1.4, "centre_eV": -9.34, "lower_mark_eV": -13.1, "upper_mark_eV": -5.5}, "Ge 4p": {"electrons_per_atom": 2.5, "centre_eV": null, "lower_mark_eV": null, "upper_mark_eV": -1.8}, "Te 5s": {"electrons_per_atom": 1.8, "centre_eV": -11.08, "lower_mark_eV": -12.9, "upper_mark_eV": -5.8}, "Te 5p": {"electrons_per_atom": 4.2, "centre_eV": -2.67, "lower_mark_eV": -5.6, "upper_mark_eV": -0.5}}, "shares_within_0.3_eV_of_the_valence_band_top_percent": {"Te 5p": 83, "Ag 4d": 10, "Ge 4p": 2, "Te 5s": 1, "Ge 4s": 1, "the rest": 3}, "shares_within_0.3_eV_of_the_conduction_band_bottom_percent": {"Te 5p": 70, "Ge 4s": 13, "Ge 4p": 5, "Ag 4d": 2, "Te 5s": 2, "the rest": 7}, "shares_of_the_highest_filled_state_percent": {"Te 5p": 86, "Ag 4d": 9, "Ge 4p": 1, "Te 5s": 1, "the rest": 3}, "shares_of_the_lowest_empty_state_percent": {"Te 5p": 69, "Ge 4s": 14, "Ge 4p": 6, "Te 5s": 3, "Ag 4d": 2, "the rest": 7}}, "structure": {"cell": {"a": 7.287, "b": 12.81, "c": 13.409, "beta": 99.98}, "sites": [["Ag", "4a", 0, 0.0179, 0], ["Ag", "4a", 0.1588, 0.1795, 0.2516], ["Ge", "4a", 0.0095, 0.3044, 0.4962], ["Ge", "4a", 0.1515, 0.149, 0.7499], ["Te", "4a", 0.0166, 0.3315, 0.6897], ["Te", "4a", 0.1127, 0.4707, 0.4084], ["Te", "4a", 0.1495, 0.2051, 0.9386], ["Te", "4a", 0.2194, 0.1505, 0.4666], ["Te", "4a", 0.433, 0.4941, 0.6964], ["Te", "4a", 0.4947, 0.1234, 0.7135]], "relaxed_in": "r²SCAN+rVV10", "starting_structure": "a guess, made by putting other elements into another crystal's structure, and relaxing or resizing it with learned potentials"}, "ground_state": {"method": "r²SCAN+rVV10", "program": "our DFT code", "energy_above_hull_meV_per_atom": 3, "magnetic_order": "none"}, "notes_on_the_results": {"notes": ["Part of Ge 4p lies far down, among the s bands, which pull its lower mark down to −11.5 eV, and can pull its centre too, which comes out at −4.70 eV, so neither is given as a value.", "The remaining notes are on the crystal's structure and ground state.", "The ground state's band edges weren't searched for again with spin–orbit coupling, so its gap with that may be too wide."]}, "run_times": {"this_property": ["Our DFT code, r²SCAN+rVV10 single point with density of states (20 atoms, 75 k-points, 405-point k-mesh for the density of states): 3.5 min on 16 vCPUs (AMD EPYC)."]}}